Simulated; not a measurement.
{"series": "Wet etching by H₂PO₄⁻, with 3 further water molecules: Si–OSiH₃, with OH or OSiH₃ on the centre", "what_changes": "the number of OSiH₃ groups on the centre", "about": "These values are gathered from the members' own records, and the series may have further members that aren't given here. A pair of members is compared in the methods that have both. The methods disagree on it if two put it in opposite orders, each by more than any stated margin, and it's otherwise too close to tell if one is within that margin. Signs are counted likewise. A percentage is null where the mean size is within the margin. Agreement between methods doesn't show that they're right.", "quantities": [{"quantity": "the free-energy barrier at 25 °C, in kJ/mol, as the largest rise from the separate reactants, their complex or an intermediate", "methods_and_checks": ["Each cluster is a free molecule, whose name gives the bond that breaks after a dash, or as atoms 1 and 2 of its SMILES, and one step's rate isn't a film's etch rate. The functionals' values are def2-TZVPD single points by PySCF 2.15.1, in SMD water unless another continuum is named, on B3LYP-D4's structures, which a learned potential proposed, and with B3LYP-D4's vibrations. Any CCSD(T) is Psi4 1.11's DLPNO, with MP2's correction to the basis limit and ωB97M-V's solvation. The separate reactants are the cluster alone, and the etchant with its waters, each at 1 mol/L but for water, which is pure. Every method's barrier is along the path whose top is the lowest found by ωB97M-V, though it may start from a minimum beside that path, and every method's highest free energy is on that same path, which needn't be the lowest by the other methods. These calculations missed their check against measurements. ωB97M-V's barriers are 13 kJ/mol (17%) off on average for molecules in water, and order 49 of 53 clearly different pairs rightly, but its differences are about as far off as the measured ones are large. Against films' etch rates it's 27 kJ/mol (30%) off for Si, Ge and their compounds, and 44 (54%) too low for metals' oxides. It orders only 24 of 35 clear pairs of films rightly, and wrongly makes nitride faster than silica in dilute HF, and Ge slower than Si in H₂O₂."], "members": [{"member": "Si(OH)₃–OSiH₃", "note": "Associative.", "ωB97M-V": 61.8, "PBE0-D3(BJ)": 65.4, "r²SCAN-D4": 62.1, "LC-ωPBE-D3(BJ)": 64.2}, {"member": "Si(OSiH₃)(OH)₂–OSiH₃", "note": "Associative.", "ωB97M-V": 56.0, "PBE0-D3(BJ)": 53.9, "r²SCAN-D4": 46.3, "LC-ωPBE-D3(BJ)": 53.9, "ωB97M-V in C-PCM": 50.4}, {"member": "Si(OSiH₃)₂(OH)–OSiH₃", "note": "Associative.", "ωB97M-V": 58.1, "PBE0-D3(BJ)": 55.9, "r²SCAN-D4": 49.2, "LC-ωPBE-D3(BJ)": 54.7, "ωB97M-V in C-PCM": 53.3}, {"member": "Si(OSiH₃)₃–OSiH₃", "note": "Associative.", "ωB97M-V": 59.7, "PBE0-D3(BJ)": 61.1, "r²SCAN-D4": 58.3, "LC-ωPBE-D3(BJ)": 52.2, "ωB97M-V in C-PCM": 63.0}]}, {"quantity": "the path's highest free energy above the separate reactants at 25 °C, in kJ/mol", "methods_and_checks": ["Each cluster is a free molecule, whose name gives the bond that breaks after a dash, or as atoms 1 and 2 of its SMILES, and one step's rate isn't a film's etch rate. The functionals' values are def2-TZVPD single points by PySCF 2.15.1, in SMD water unless another continuum is named, on B3LYP-D4's structures, which a learned potential proposed, and with B3LYP-D4's vibrations. Any CCSD(T) is Psi4 1.11's DLPNO, with MP2's correction to the basis limit and ωB97M-V's solvation. The separate reactants are the cluster alone, and the etchant with its waters, each at 1 mol/L but for water, which is pure. Every method's barrier is along the path whose top is the lowest found by ωB97M-V, though it may start from a minimum beside that path, and every method's highest free energy is on that same path, which needn't be the lowest by the other methods. These calculations missed their check against measurements. ωB97M-V's barriers are 13 kJ/mol (17%) off on average for molecules in water, and order 49 of 53 clearly different pairs rightly, but its differences are about as far off as the measured ones are large. Against films' etch rates it's 27 kJ/mol (30%) off for Si, Ge and their compounds, and 44 (54%) too low for metals' oxides. It orders only 24 of 35 clear pairs of films rightly, and wrongly makes nitride faster than silica in dilute HF, and Ge slower than Si in H₂O₂."], "members": [{"member": "Si(OH)₃–OSiH₃", "ωB97M-V": 61.8, "PBE0-D3(BJ)": 63.8, "r²SCAN-D4": 59.5, "LC-ωPBE-D3(BJ)": 64.2}, {"member": "Si(OSiH₃)(OH)₂–OSiH₃", "ωB97M-V": 56.0, "PBE0-D3(BJ)": 53.9, "r²SCAN-D4": 46.3, "LC-ωPBE-D3(BJ)": 53.9, "ωB97M-V in C-PCM": 50.4}, {"member": "Si(OSiH₃)₂(OH)–OSiH₃", "ωB97M-V": 58.1, "PBE0-D3(BJ)": 55.9, "r²SCAN-D4": 49.2, "LC-ωPBE-D3(BJ)": 54.7, "ωB97M-V in C-PCM": 53.3}, {"member": "Si(OSiH₃)₃–OSiH₃", "ωB97M-V": 59.7, "PBE0-D3(BJ)": 61.1, "r²SCAN-D4": 58.3, "LC-ωPBE-D3(BJ)": 52.2, "ωB97M-V in C-PCM": 63.0}]}]}